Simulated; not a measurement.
{"formula": "Au2O(TeO3)2", "space_group": "Pba2", "property": "band gap", "method": {"name": "HSE06, without phonons or spin–orbit coupling, but for the values that name the coupling", "program": "dft", "known_error": "In our tests on 150 semiconductors to which it gave 1 to 4 eV, HSE06 missed the measured gap by 0.3 eV on average, and was up to about 1 eV too narrow in ionic ones."}, "notes": ["The change that spin–orbit coupling makes to the gap is from HSE06 made self-consistent with it.", "In our tests on 16 gaps under 4 eV, HSE06 with the coupling was 0.2 eV narrower than measured on average, and it can be 1 eV narrower in an ionic crystal.", "Coordinates of k are in the reciprocal axes of the conventional cell."], "structure": {"cell": {"a": 6.848, "b": 11.926, "c": 3.97}, "sites": [["Au", "4c", 0.1883, 0.0665, 0], ["Te", "4c", 0.1251, 0.3266, 0.3091], ["O", "2a", 0, 0, 0.681], ["O", "4c", 0.0356, 0.2099, 0.0133], ["O", "4c", 0.1375, 0.6279, 0.3749], ["O", "4c", 0.1616, 0.4253, 0.9423]], "relaxed_in": "r²SCAN+rVV10", "starting_structure": "a guess, made by putting other elements into another crystal's structure, and relaxing or resizing it with learned potentials"}, "values": {"band_gap_eV": 2.62, "gap_type": "direct", "valence_top_at": "zone-boundary point k = (0, 0, 0.5)", "conduction_bottom_at": "zone-boundary point k = (0, 0, 0.5)", "least_direct_gap_eV": 2.62, "band_gap_with_spin_orbit_eV": 2.69, "least_direct_gap_with_spin_orbit_eV": 2.69}, "ground_state": {"method": "r²SCAN+rVV10", "program": "dft", "energy_above_hull_meV_per_atom": 117, "band_gap_eV": 1.51, "band_gap_with_spin_orbit_eV": 1.55, "magnetic_order": "none"}, "run_times": {"this_property": ["HSE06 single point with band energies, 2 runs (22 atoms): 26 s (18 k-points, bands at 2 k-points) and 33 s (30 k-points, bands at 6 k-points) on 16 vCPUs (AMD EPYC).", "HSE06+SOC single point with band energies (22 atoms, 18 k-points, bands at 2 k-points): 1.8 min on 32 vCPUs (AMD EPYC).", "Together these used 72 vCPU-minutes."]}}